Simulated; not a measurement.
{"film": "amorphous In–Hf oxide (In:Hf = 5:1)", "defect": "an oxygen vacancy", "series": "Oxygen vacancies in amorphous In–Hf oxide (In:Hf = 5:1), from site to site", "method": "Plane-wave PAW DFT in our DFT code, at the one k-point (¼, ¼, ¼) and at the film's own fixed lattice. r²SCAN found the structures, with the middle of a smooth cutoff at 330 eV in the searches and then at 540 eV. HSE06, DD-PBE0 and HISS are single points at those structures, at 510 eV. DD-PBE0 has 1/ε∞ = 0.243 of exact exchange, by the film's calculated ε∞, and HISS is a double range-separated hybrid. An even number of electrons was relaxed without spin, and then tested for a lower magnetic state in r²SCAN, but in the hybrids only at saddles with a narrow gap. \"HSE06, relaxed\" is no single point, but has each structure converged again in HSE06. At each charge DFT relaxed starting structures about the site, and for a full shell that stayed there a learned potential proposed more. The lowest form at the site was taken, which needn't be the lowest in the cell. Where hops were searched, it then settled, step by step, into any lower minimum that it reaches with its electrons kept, either over less than 0.2 eV or, if that minimum is no hop away, by a way no higher than its lowest hop. Values are for the settled form unless they say otherwise. A vacancy lies at that O site of the perfect film which is left over when all O are matched to those by the least movement, so it can move while trapped electrons stay on some of the same metals. An ionised one often settles at another site, and its main level then includes that move. Annealing, which wasn't done, would let an ionised one find lower sites and the glass close up further about it, and so raise its levels. Where no other start held two electrons, some moved metals or an O by 1 to 3 Å to make room for them, and how fast such a form arises is unknown. A hop moves an O or H by over 1.5 Å to another site, or changes what an H is bonded to. It keeps any trapped electrons at every minimum and saddle on its way, and in r²SCAN has a barrier back of at least 0.15 eV. Its barrier is r²SCAN's highest saddle over the start, with no zero-point energy or correction for images. Where it has several, those within 0.1 eV of that one were tested too, and some lower ones, as where its prefactor is large. Its rate adds the waiting time over any of them that lengthens the wait by a quarter or more in some method. An untested one may still be the slowest. A rate is along that one way, and counts no time in any minimum but the start. A hop's end may fall further. A single hop may be undone, so these aren't the activation energies of diffusion. Climbing-image nudged elastic bands (NEBs) ran towards the likeliest neighbouring minima. A saddle was sought at each hump, and any that converged was relaxed down both sides, until saddles, or NEBs with no hump, joined the two ends, or a few rounds had run. The lowest hops found are given, with each sort of end in turn. Rates are from harmonic transition-state theory with quantum modes and no thermal expansion, times Skodje and Truhlar's tunnelling factor for a parabolic barrier. A prefactor is one saddle's rate divided by exp(−barrier/kT), so it includes the zero-point energy, which the barrier leaves out. Every method's rate has r²SCAN's prefactor, in which any other mode within 15 cm⁻¹ of zero counts as 15. The modes are the whole cell's, at the lower cutoff. Structures and charges are r²SCAN's. A metal counts as bonded to O and to H within 2.65 and 2.45 Å for In and 2.75 and 2.45 Å for Hf. A bond to O is broken or made if it passes that by 0.15 Å on both sides. Coordinates are in Å from the O, the vacant site, the H or the middle of two H.", "film's_making": "The film is modelled by 6 cubic and periodic cells of 155 atoms, with no surface and no hydrogen of their own. They're fully oxidised (In at +3, Hf at +4), so no cation dopes them, and they have no carriers. A learned potential cooled each from a melt, at 30 K/ps from 1,900 to 700 K, at no pressure. Its cations began mixed at random, and cells so small can't show whether they would separate. 5 more of this film's cells were dropped for beginning to crystallise. r²SCAN relaxed the cells to zero pressure, though a cube keeps a shear stress, mostly of 1 to 2 GPa, and aged them: it put a vacancy (neutral, and +2) or a proton at each O, or a hydride beside each metal atom, relaxed, undid that and relaxed again, and kept forms that were over 0.04 eV lower with no O–O or metal–metal bond. A wider search can still find lower ones. A sputtered or ALD film isn't made so, and its structure may differ.", "known_errors": "A random sample of defects was repeated, across some tens of amorphous oxides of In or Sn with various other cations. At the same structures, 55 r²SCAN barriers differed in VASP by 0.04 eV (root mean square; 5% of their mean). Against the RPA at the same structures, 227 barriers differed by 14% of their mean in r²SCAN, 8% in HSE06, 7% in DD-PBE0 and 18% in HISS (root mean squares). On average r²SCAN's were 7% lower, and HISS's 7% higher. The following tests are of the same methods in amorphous In–Ga–Zn oxides, and not in this film. At 34 sites r²SCAN's search was repeated with twice the effort and another seed. Of their 50 lowest barriers, 37 stayed within 0.05 eV. The rest moved by a median of 24%, and three several-fold, mostly as the defect began in another form. At the full cutoff and with opposite finite differences, 12 hops' r²SCAN prefactors moved by 0.08 of a decade (root mean square; 20%), but the harmonic approximation itself wasn't tested. Converged again in cells eight times as large, in r²SCAN at the lower cutoff, 61 barriers moved by 0.10 eV (root mean square; 12% of their mean), and most where the defect rearranges the film widely. Nine more had saddles whose filled level lay over r²SCAN's conduction edge or within 0.3 eV of it, and at least four of those ionised. Even with their electrons kept at the defect, the nine fell by 25% on average (17% in HSE06 at those structures), and two by over 75%. ", "lab_check": "Nothing that this method gives for defects in this film has been checked against measurements. Against six measured amorphous oxides with Sn or Mg, HSE06's gaps were on average 31% too narrow, and HISS's and DD-PBE0's 12 and 15% off (root mean squares). What follows is of the same method in oxides of In, Ga and Zn alone. We found no measured barrier or rate that is known to be this defect's, so these values are unchecked. Models of films' anneals and transistors' drift that were built on like calculations have missed their tests against measurements.", "cell": {"atoms": "In50 Hf10 O95", "side_Å": 12.59, "film's_density_g/cm³": 7.47}, "site": "cell 5, site 74 (In3Hf), an O that was chosen at random, apart from its cell's others", "charges": [{"charge": "+2", "start": {"vacant_O_site_in_the_perfect_film,_which_isn't_the_chosen_one": {"its_metals_(and_how_many_O_each_has)": "Hf at 2.05 Å (6 O), In at 2.09 Å (5 O), In at 2.27 Å (7 O), In at 2.51 Å (6 O)", "Bader_charge_e": -1.3, "electron's_potential_energy_over_the_mean_at_O_eV": 0.44}}, "search": "27 relaxations at neighbouring places, 58 NEBs and 47 saddles", "hops": [{"hop": "the vacancy moves", "saddles_on_the_way": 2, "at_the_highest": "a rearrangement on the way", "film's_change": {"furthest_move": "O by 1.94 Å", "move_over_0.5_Å": "6 O, 2 In and 1 Hf", "bonds_broken": "5 In–O and 1 Hf–O", "bonds_made": "5 In–O and 1 Hf–O"}, "saddle": {"its_unstable_mode_moves_most": "O", "moving_O's_metals": "In at 2.12 Å (5 O), Hf at 2.15 Å (6 O), In at 2.58 Å (6 O)", "atoms_within_3.5_Å_of_the_moving_O_xyz": "O 0.00 0.00 0.00; In -0.16 -1.48 -1.51; Hf -1.13 1.77 -0.45; In 0.25 0.34 2.54; O -1.08 1.73 1.70; O 0.40 2.03 -1.87; In 2.18 0.99 -1.44; In -1.93 -2.15 1.03; O 2.09 1.26 1.94; O -0.52 -0.11 -3.10; O -2.11 -2.16 -0.97; O -2.69 0.90 -1.43; O 1.04 -3.12 -0.59; O -0.49 -2.36 2.41"}, "end": {"metals_about_the_emptied_site": "In3Hf"}, "end_over_the_start_eV": {"r²SCAN": 0.09, "HSE06": -0.01, "DD-PBE0": 0.0, "HISS": -0.14, "HSE06, relaxed": -0.03}, "barrier_eV": {"r²SCAN": 0.27, "HSE06": 0.19, "DD-PBE0": 0.19, "HISS": 0.09, "HSE06, relaxed": 0.13}, "barrier's_range_across_methods": {"eV": 0.19, "percent_of_their_mean": 109}, "notes": ["It has no rates, as the start or the saddle has another imaginary mode, or the saddle none."]}, {"hop": "the vacancy moves", "saddles_on_the_way": 2, "film's_change": {"furthest_move": "O by 2.36 Å", "move_over_0.5_Å": "3 O", "bonds_broken": "4 In–O", "bonds_made": "4 In–O and 1 Hf–O"}, "saddle": {"its_unstable_mode_moves_most": "O", "moving_O's_metals": "In at 2.10 Å (6 O), In at 2.13 Å (5 O), In at 2.52 Å (6 O)", "atoms_within_3.5_Å_of_the_moving_O_xyz": "O 0.00 0.00 0.00; In 1.39 -1.05 1.17; In -1.04 -0.74 -1.71; In -2.09 0.37 1.36; O -2.36 0.76 -0.72; O -0.44 0.68 2.66; In -0.99 2.46 -0.93; O 2.56 -1.39 -0.56; In 2.86 0.77 -0.63; O 2.39 1.13 1.53; O -0.83 0.99 -2.91; O -1.64 2.58 1.15; O 0.18 -2.37 -2.25; Hf 0.69 2.33 2.23; O 0.33 -2.00 2.67; O 0.77 3.33 0.39", "imaginary_wavenumber_cm⁻¹": 79}, "end": {"metals_about_the_emptied_site": "In4"}, "end_over_the_start_eV": {"r²SCAN": 0.09, "HSE06": 0.02, "DD-PBE0": 0.02, "HISS": -0.05, "HSE06, relaxed": 0.02}, "barrier_eV": {"r²SCAN": 0.34, "HSE06": 0.25, "DD-PBE0": 0.25, "HISS": 0.2, "HSE06, relaxed": 0.25}, "barrier's_range_across_methods": {"eV": 0.14, "percent_of_their_mean": 53}, "zero-point_change_eV": 0.01, "other_saddles_that_slow_it": [{"over_r²SCAN's_highest_eV": {"r²SCAN": -0.13, "HSE06": -0.08, "DD-PBE0": -0.08, "HISS": -0.06}, "imaginary_wavenumber_cm⁻¹": 75, "zero-point_change_eV": 0.0, "prefactor_THz": {"100 °C": 2.5, "250 °C": 2.6, "400 °C": 2.7}}], "rates": {"100 °C": {"prefactor_THz": 1.9, "log10_of_the_rate_per_second": {"r²SCAN": 7.7, "HSE06": 8.9, "DD-PBE0": 8.9, "HISS": 9.5, "HSE06, relaxed": 8.9}, "range_in_decades": 1.8}, "250 °C": {"prefactor_THz": 2.1, "log10_of_the_rate_per_second": {"r²SCAN": 9.0, "HSE06": 9.8, "DD-PBE0": 9.8, "HISS": 10.3, "HSE06, relaxed": 9.8}, "range_in_decades": 1.3}, "400 °C": {"prefactor_THz": 2.2, "log10_of_the_rate_per_second": {"r²SCAN": 9.7, "HSE06": 10.4, "DD-PBE0": 10.4, "HISS": 10.7, "HSE06, relaxed": 10.4}, "range_in_decades": 1.0}}, "notes": ["Its rates count the other saddle given too, while the barrier and the prefactor beside them are those of r²SCAN's highest alone. A height over it is from single points at both saddles, as the search left them, with spin tested only at a narrow gap. Relaxed HSE06 takes HSE06's."]}, {"hop": "the vacancy moves", "saddles_on_the_way": 1, "film's_change": {"furthest_move": "O by 2.10 Å", "move_over_0.5_Å": "2 O and 1 In", "bonds_broken": "3 In–O", "bonds_made": "3 In–O and 1 Hf–O"}, "saddle": {"its_unstable_mode_moves_most": "O", "moving_O's_metals": "Hf at 2.05 Å (6 O), In at 2.10 Å (5 O)", "atoms_within_3.5_Å_of_the_moving_O_xyz": "O 0.00 0.00 0.00; Hf -0.47 -1.50 1.31; In 1.67 1.24 -0.30; O -1.61 0.61 -1.95; In -0.68 -1.32 -2.26; O 1.17 -0.76 2.37; In -1.71 2.25 -0.42; O -2.39 -1.71 0.53; O 2.78 -0.48 -1.07; O -1.55 -0.40 2.73; O 0.75 -3.08 0.63; O 1.41 1.79 -2.32", "imaginary_wavenumber_cm⁻¹": 112}, "end": {"metals_about_the_emptied_site": "In3"}, "end_over_the_start_eV": {"r²SCAN": 0.45, "HSE06": 0.53, "DD-PBE0": 0.52, "HISS": 0.61, "HSE06, relaxed": 0.54}, "barrier_eV": {"r²SCAN": 0.6, "HSE06": 0.68, "DD-PBE0": 0.68, "HISS": 0.79, "HSE06, relaxed": 0.7}, "barrier's_range_across_methods": {"eV": 0.18, "percent_of_their_mean": 27}, "zero-point_change_eV": -0.03, "rates": {"100 °C": {"prefactor_THz": 2.9, "log10_of_the_rate_per_second": {"r²SCAN": 4.3, "HSE06": 3.2, "DD-PBE0": 3.3, "HISS": 1.8, "HSE06, relaxed": 3.0}, "range_in_decades": 2.5}, "250 °C": {"prefactor_THz": 2.5, "log10_of_the_rate_per_second": {"r²SCAN": 6.6, "HSE06": 5.8, "DD-PBE0": 5.9, "HISS": 4.8, "HSE06, relaxed": 5.7}, "range_in_decades": 1.8}, "400 °C": {"prefactor_THz": 2.3, "log10_of_the_rate_per_second": {"r²SCAN": 7.8, "HSE06": 7.2, "DD-PBE0": 7.3, "HISS": 6.5, "HSE06, relaxed": 7.1}, "range_in_decades": 1.4}}}]}, {"charge": "0", "start": {"vacant_O_site_in_the_perfect_film": {"its_metals_(and_how_many_O_each_has)": "In at 2.10 Å (6 O), In at 2.16 Å (6 O), Hf at 2.16 Å (6 O), In at 2.32 Å (6 O)", "Bader_charge_e": -1.32, "electron's_potential_energy_over_the_mean_at_O_eV": -0.37}, "trapped_electrons": {"of_the_highest_filled_level": "In with 3 O has 34% (and gains 1.03 e), In with 6 O has 5% (and gains 0.11 e)", "closest_of_those_metals": "In–In at 3.25 Å, against 3.39 in the perfect film"}}, "search": "13 relaxations at neighbouring places, 18 NEBs and 22 saddles", "ionising": "It can give electrons to the conduction band. In r²SCAN the lowest such way found has its top 0.42 eV over the start. That is only an upper bound, and has no rate, since the band lies well over its true edge at this k-point.", "hops": "None with a converged saddle and its electrons trapped all the way was found within about 3.5 eV, which doesn't show that there is none.", "notes": ["The search went on past any minimum in which its electrons stayed on the same two metals, or in the same lone pair of a Sn, Sb or Ge, and counted that as its own site."]}], "note_on_the_runs": "A run of rough relaxations has up to four, with the time of all and the steps of the longest.", "run_times": ["rough r²SCAN relaxations of a search, in our DFT code, 13 runs (154 atoms): 354 to 1,578 s each on 4 vCPUs (AMD EPYC, Intel Xeon).", "rough r²SCAN bands, with their saddles and descents, in our DFT code, 76 runs (154 atoms): 96 to 7,266 s each on 4 vCPUs (AMD EPYC, Intel Xeon).", "r²SCAN saddle search and single point, in our DFT code, 4 runs (154 atoms): 356 to 695 s each on 8 vCPUs (AMD EPYC, Intel Xeon).", "single points in HSE06, DD-PBE0, HISS, with the search for lower states, in our DFT code, 6 runs (154 atoms): 43 to 58 s each on one H100.", "HSE06 saddle search and single point, in our DFT code, 3 runs (154 atoms): 30 to 44 s each on one H100.", "r²SCAN relaxation and single point, in our DFT code, 3 runs (154 atoms): 293 to 480 s each on 8 vCPUs (Intel Xeon).", "HSE06 relaxation and single point, in our DFT code, 3 runs (154 atoms): 24 to 29 s each on one H100.", "the whole cell's rough r²SCAN force constants, by finite differences, in our DFT code, 5 runs (154 atoms): 154 to 224 s each on one H100.", "single points in r²SCAN, HSE06, DD-PBE0, HISS, with the search for lower states, in our DFT code, 2 runs (154 atoms): 45 to 54 s each on one H100."]}